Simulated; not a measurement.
{"material": "C2/c Cu₆Sn₅(001) on R3m GeTe(11-20)", "family": "metals on semiconductors and insulators", "design": {"substrate": "GeTe", "film": "Cu6Sn5", "fit": 1}, "method": "One abrupt interface between two stoichiometric slabs in vacuum, at 0 K, with the film strained to the substrate. Indices are on the axes of each space group's standard setting. Each crystal was relaxed beforehand in r²SCAN+rVV10 in VASP. The learned potential PET-MAD ranked its faces and endings, and with D3 chose the arrangement, and but for magnetic metals and some other magnets set the film's thinning and inner displacements and each slab's far face, which DFT holds as they are. r²SCAN+rVV10 in our DFT code (PAW, 480 eV, dipole correction) relaxed up to 6 Å on each side of the interface, and the same atoms of each slab alone, for up to three pairs of endings. The values are those of the pair with the highest work of separation less the cost of its two cuts, which is the potential's less what the bare slabs gain in DFT. Band edges are those of the unstrained bulk crystals in HSE06, plus any spin–orbit shift, lined up by the atoms' potentials in each slab's middle, and followed to the interface along any field there. The spin–orbit shifts of GeTe are HSE06's own, on that build. They're how far the whole zone's edges move, against the mean potential, when the coupling is turned on.", "check_against_measurements": {"summary": "The barriers were compared with published measurements on 249 pairs, whatever face was measured and with a pair's two barriers related by its measured gap, and were 0.45 eV off for electrons and 0.53 for holes (root mean square), with the largest misses on wide gaps. Their differences between two substrates under one metal beat predicting none, though for electrons only narrowly without the gaps of over 5 eV, but those between two metals on one substrate didn't: they were 0.44 eV off against 0.38, though 70% of those measured at 0.2 eV or more had the right sign. The works were compared with those of 62 pairs, mostly from liquid drops on ceramics or glass and then raised by 28% (the median by which the solid metals' calculated surface energies exceed their liquids' measured surface tensions), and were 0.76 J/m² too high on average, most of all on nitrides, SiC and diamond, and their differences were worse than predicting none (1.04 against 0.54 J/m²). The dipole is unchecked. Where two metals' barriers were calculated to differ by 0.65 eV or more, the measured difference was typically a third of that, so a ranking of metals is the calculation's, and may not hold in real contacts. The 25 electron barriers that were calculated at 0.6 eV or less, with 1.5 eV or more for holes, were 0.5 eV too low on average. About a fifth of the library was added after this comparison: most of its magnets, ordered alloys and semimetals, every crystal of over 24 atoms, and those with Pr, Nd or a noble gas. Eleven electron barriers with those metals, seven of them Cr's, were then 0.77 eV off, or 0.43 without Cr on BN, which was 2.2 eV too low. Three more were stopped unfinished.", "properties": {"electron barrier": {"bar": "missed, with an error in a change of substrate of 0.63 eV, against a bar of 0.40 and 1.31 for predicting no change", "least_change_taken_as_resolved": "0.65 eV"}, "hole barrier": {"bar": "missed, with an error in a change of substrate of 0.80 eV, against a bar of 0.40 and 1.71 for predicting no change", "least_change_taken_as_resolved": "0.8 eV"}}, "failed": {"a barrier's change between two metals on one substrate": "an error of 0.44 eV, against a bar of 0.40 and 0.38 for predicting no change", "work of separation": "an error in a change of 1.04 J/m², against a bar of 0.45 and 0.54 for predicting no change"}}, "known_limit": "Against measurements of liquid metals on crystals with a gap, this method's works of separation did worse than predicting no change. They are those of ideal, clean faces, and can be many times the measured ones, above all on diamond, SiC and nitrides. Our DFT code often warns that a k-mesh, which is shifted off Γ, lacks the crystal's symmetry. For 107 bulk crystals with that warning, the HSE06 gaps were within 0.1 eV of VASP's. Its effect on the slabs is untested.", "warnings": ["Nothing tests how far the two crystals would react in time, or whether this interface could be grown. Other faces, endings or oxygen contents can give very different values."], "caution": "Some of these results are doubtful; see the notes after them.", "substrate": {"formula": "GeTe", "space_group": "R3m", "lattice_lengths_A": [4.177, 4.177, 10.751], "face": "(11-20)", "cells_in_the_ending": 1, "outer_planes_before_relaxing": "GeTe, GeTe at 2.1 Å", "on_the_relaxed_bare_face": "each element's outermost atom lies at a depth of 0.0 Å for Te and 0.2 Å for Ge", "hse06_gap_eV": 0.6, "r2scan_rvv10_gap_without_spin_orbit_coupling_eV": 0.55, "spin_orbit_coupling_included": true, "bare_ionisation_energy_eV": 4.65, "bare_electron_affinity_eV": 4.05}, "film": {"formula": "Cu6Sn5", "space_group": "C2/c", "lattice_lengths_A": [10.944, 7.237, 9.824], "face": "(001)", "cells_in_the_ending": 1, "outer_planes_before_relaxing": "Cu, Sn at 0.3 Å, Cu at 0.9 Å, CuSn at 1.4 Å", "on_the_relaxed_bare_face": "each element's outermost atom lies at a depth of 0.0 Å for Sn and 0.1 Å for Cu", "note": "The lattice lengths are the unstrained crystal's, and the bare levels the strained film's.", "bare_work_function_eV": 4.46}, "fit": "2 cells of Cu₆Sn₅(001) on 3 of GeTe(11-20), with [010] along [1-100], in 77.8 Å² and 132 atoms; the film is strained by +0.0% and −1.8% in the plane and +1.0% along its normal", "values": {"electron_barrier_eV": 0.7, "hole_barrier_eV": -0.1, "work_of_separation_J_per_m2": null, "shortest_distance_across_A": 2.46, "interface_dipole_eV": null}, "standard_errors": {"work_of_separation_J_per_m2": null, "electron_barrier_eV": 0.23, "hole_barrier_eV": 0.23, "interface_dipole_eV": null, "shortest_distance_across_A": 0.02}, "definitions": {"electron_barrier_eV": "The substrate's conduction edge less the Fermi level.", "hole_barrier_eV": "The Fermi level less the substrate's valence edge.", "work_of_separation_J_per_m2": "The energy to part the interface into two relaxed slabs, with the film still strained.", "shortest_distance_across_A": "The shortest distance between an atom of the substrate and one of the film.", "interface_dipole_eV": "How far joining raises the film's levels against the substrate's, from where a common vacuum level puts them.", "standard_errors": "Rough allowances for tied endings, a field in a slab, charge in r²SCAN's bands or a semimetal's gap on the k-mesh. They aren't statistical, and leave out the method's own error."}, "search": ["GeTe ends, before relaxing and in one cell of its face, in GeTe, GeTe at 2.1 Å", "Cu₆Sn₅ ends, before relaxing and in one cell of its face, in Cu, Sn at 0.3 Å, Cu at 0.9 Å, CuSn at 1.4 Å"], "other_endings": null, "bonding": "shortest distance across 2.46 Å (Cu–Ge, the film's atom first); contacts within 1.17 times their covalent radii and 0.7 Å of both atoms' shortest: Cu–Ge 6.4 per nm² at 2.46–2.90 Å, Cu–Te 5.1 per nm² at 2.61–2.89 Å, Sn–Ge 3.9 per nm² at 2.75–2.87 Å", "structure": {"cell_A": [[-4.039, 6.002, 0.0], [-8.92, -6.002, 0.0], [0.0, 0.0, 50.4]], "symbols": "Ge Te Ge Te Ge Te Ge Te Ge Te Ge Te Ge Te Ge Te Ge Te Ge Te Ge Te Ge Te Ge Te Ge Te Ge Te Ge Te Ge Te Ge Te Ge Te Ge Te Ge Te Ge Te Ge Te Ge Te Ge Te Ge Te Ge Te Ge Te Ge Te Ge Te Ge Te Ge Te Ge Te Sn Cu Sn Cu Sn Cu Cu Sn Cu Sn Cu Sn Cu Sn Cu Sn Cu Cu Sn Cu Sn Cu Sn Cu Sn Cu Sn Cu Cu Sn Cu Sn Cu Sn Cu Sn Cu Sn Cu Cu Sn Cu Sn Cu Sn Cu Sn Cu Sn Cu Cu Sn Cu Sn Cu Sn Cu Sn Cu Sn Cu Cu Sn Cu Sn Cu", "substrate_atoms": 66, "positions_from_the_learned_potential_A": [[-0.3, 0.07, 7.34], [-4.53, 2.76, 7.07], [-6.56, 2.94, 8.95], [-2.52, -0.22, 9.15], [-0.09, 0.08, 11.42], [-4.5, 2.79, 11.34], [-6.36, 2.99, 13.4], [-2.47, -0.21, 13.4], [-4.06, 5.99, 15.49], [-4.49, 2.79, 15.49], [-6.36, 2.99, 17.58], [-2.47, -0.21, 17.58], [-4.06, 5.99, 19.67], [-4.49, 2.79, 19.67], [-6.36, 2.99, 21.76], [-2.47, -0.21, 21.76], [-0.13, -0.02, 23.82], [-4.52, 2.81, 23.87], [-6.68, 2.98, 26.0], [-2.49, -0.17, 25.86], [-4.16, 5.63, 27.76], [-4.71, 2.99, 28.0], [-8.94, 0.07, 7.34], [-9.13, -3.24, 7.07], [-2.24, 2.94, 8.95], [-11.16, -0.22, 9.15], [-8.73, 0.08, 11.42], [-9.1, -3.21, 11.34], [-2.04, 2.99, 13.4], [-11.11, -0.21, 13.4], [-8.66, -0.01, 15.49], [-9.09, -3.21, 15.49], [-2.04, 2.99, 17.58], [-11.11, -0.21, 17.58], [-8.66, -0.01, 19.67], [-9.09, -3.21, 19.67], [-2.04, 2.99, 21.76], [-11.11, -0.21, 21.76], [-8.6, 0.04, 23.93], [-9.07, -3.2, 23.84], [-10.91, -2.94, 25.9], [-11.13, -0.14, 25.85], [-9.18, -0.02, 28.42], [-8.95, -2.85, 28.08], [-4.62, 0.07, 7.34], [-8.85, 2.76, 7.07], [-6.84, -3.07, 8.95], [-6.84, -0.22, 9.15], [-4.41, 0.08, 11.42], [-4.78, -3.21, 11.34], [-6.64, -3.01, 13.4], [-6.79, -0.21, 13.4], [-4.34, -0.01, 15.49], [-8.81, 2.79, 15.49], [-6.64, -3.01, 17.58], [-6.79, -0.21, 17.58], [-4.34, -0.01, 19.67], [-4.77, -3.21, 19.67], [-6.64, -3.01, 21.76], [-6.79, -0.21, 21.76], [-4.56, 0.03, 23.97], [-4.73, -3.17, 23.8], [-6.65, -2.92, 26.15], [-6.7, -0.09, 25.96], [-3.13, 0.82, 28.47], [-4.65, -2.96, 28.12], [-5.18, -0.06, 43.33], [-0.92, 1.22, 42.86], [-5.71, -3.35, 42.94], [-2.88, -0.02, 42.03], [-8.7, -2.65, 41.91], [-4.63, -1.51, 41.09], [-1.91, 2.01, 40.65], [-6.96, -0.21, 40.69], [-6.57, -2.8, 40.24], [-10.44, 0.61, 39.64], [-8.63, -3.92, 39.34], [-4.36, -2.48, 38.54], [-1.57, 0.83, 38.28], [-7.66, -1.86, 37.99], [-3.44, -0.41, 37.21], [-8.12, -4.93, 36.89], [-5.46, -1.58, 36.28], [-7.69, -0.35, 35.83], [-9.14, 1.81, 35.83], [-7.39, -2.87, 35.37], [-9.75, -1.71, 34.8], [-9.23, -4.31, 34.45], [-6.28, -0.93, 33.69], [-2.19, 0.41, 33.45], [-6.95, -4.24, 33.11], [-4.04, -0.86, 32.29], [-10.0, -3.52, 32.0], [-5.88, -2.34, 31.46], [-9.59, 1.18, 30.98], [-8.15, -1.06, 31.09], [-7.82, -3.66, 30.52], [-5.2, -0.33, 29.82], [-0.97, 1.16, 29.54], [-11.66, -0.06, 43.33], [-7.4, 1.22, 42.86], [-3.27, 2.65, 42.94], [-9.36, -0.02, 42.03], [-6.26, 3.35, 41.91], [-11.11, -1.51, 41.09], [-8.38, 2.01, 40.65], [-0.48, -0.21, 40.69], [-4.13, 3.21, 40.24], [-3.96, 0.61, 39.64], [-6.19, 2.08, 39.34], [-10.83, -2.48, 38.54], [-8.05, 0.83, 38.28], [-5.21, 4.14, 37.99], [-9.92, -0.41, 37.21], [-5.68, 1.07, 36.89], [-3.02, 4.42, 36.28], [-1.21, -0.35, 35.83], [-2.66, 1.81, 35.83], [-4.95, 3.13, 35.37], [-3.28, -1.7, 34.75], [-6.8, 1.71, 34.42], [-3.87, 5.07, 33.7], [-8.64, 0.41, 33.42], [-4.53, 1.77, 33.08], [-10.51, -0.88, 32.41], [-7.53, 2.51, 31.94], [-3.4, 3.67, 31.47], [-3.1, 1.15, 31.0], [-1.63, -1.01, 31.13], [-5.33, 2.41, 30.48], [-11.51, -0.28, 30.0], [-7.39, 1.15, 29.63]], "relaxed_positions_A": [[-0.3, 0.07, 7.34], [-4.53, 2.76, 7.07], [-6.56, 2.94, 8.95], [-2.52, -0.22, 9.15], [-0.09, 0.08, 11.42], [-4.5, 2.79, 11.34], [-6.36, 2.99, 13.4], [-2.47, -0.21, 13.4], [-4.06, 5.99, 15.49], [-4.49, 2.79, 15.49], [-6.36, 2.99, 17.58], [-2.47, -0.21, 17.58], [-4.06, 5.99, 19.67], [-4.49, 2.79, 19.67], [-6.36, 2.99, 21.76], [-2.47, -0.21, 21.76], [-0.08, -0.01, 23.78], [-4.52, 2.82, 23.84], [-6.65, 2.92, 26.0], [-2.47, -0.2, 25.88], [-4.19, 5.68, 27.69], [-4.67, 2.95, 28.01], [-8.94, 0.07, 7.34], [-9.13, -3.24, 7.07], [-2.24, 2.94, 8.95], [-11.16, -0.22, 9.15], [-8.73, 0.08, 11.42], [-9.1, -3.21, 11.34], [-2.04, 2.99, 13.4], [-11.11, -0.21, 13.4], [-8.66, -0.01, 15.49], [-9.09, -3.21, 15.49], [-2.04, 2.99, 17.58], [-11.11, -0.21, 17.58], [-8.66, -0.01, 19.67], [-9.09, -3.21, 19.67], [-2.04, 2.99, 21.76], [-11.11, -0.21, 21.76], [-8.59, 0.02, 23.9], [-9.06, -3.19, 23.83], [-10.9, -2.97, 25.91], [-11.1, -0.17, 25.83], [-9.19, 0.01, 28.37], [-8.97, -2.97, 27.98], [-4.62, 0.07, 7.34], [-8.85, 2.76, 7.07], [-6.84, -3.07, 8.95], [-6.84, -0.22, 9.15], [-4.41, 0.08, 11.42], [-4.78, -3.21, 11.34], [-6.64, -3.01, 13.4], [-6.79, -0.21, 13.4], [-4.34, -0.01, 15.49], [-8.81, 2.79, 15.49], [-6.64, -3.01, 17.58], [-6.79, -0.21, 17.58], [-4.34, -0.01, 19.67], [-4.77, -3.21, 19.67], [-6.64, -3.01, 21.76], [-6.79, -0.21, 21.76], [-4.53, 0.04, 23.89], [-4.74, -3.18, 23.81], [-6.63, -2.94, 26.02], [-6.72, -0.13, 25.93], [-3.14, 0.74, 28.45], [-4.67, -3.06, 28.07], [-5.18, -0.07, 43.34], [-0.93, 1.21, 42.88], [-5.71, -3.36, 42.95], [-2.88, -0.03, 42.04], [-8.7, -2.67, 41.93], [-4.63, -1.52, 41.1], [-1.91, 2.0, 40.67], [-6.96, -0.22, 40.71], [-6.58, -2.81, 40.25], [-10.44, 0.6, 39.65], [-8.63, -3.93, 39.36], [-4.36, -2.49, 38.55], [-1.57, 0.82, 38.29], [-7.66, -1.87, 38.0], [-3.44, -0.42, 37.23], [-8.13, -4.94, 36.9], [-5.47, -1.59, 36.3], [-7.69, -0.36, 35.84], [-9.14, 1.8, 35.84], [-7.39, -2.89, 35.38], [-9.74, -1.72, 34.81], [-9.23, -4.33, 34.45], [-6.3, -0.93, 33.71], [-2.19, 0.41, 33.44], [-6.95, -4.28, 33.15], [-4.05, -0.87, 32.31], [-10.02, -3.53, 31.99], [-5.91, -2.36, 31.49], [-9.63, 1.17, 31.0], [-8.17, -1.06, 31.04], [-7.83, -3.68, 30.54], [-5.23, -0.36, 29.85], [-0.99, 1.17, 29.56], [-11.66, -0.07, 43.34], [-7.4, 1.21, 42.88], [-3.27, 2.64, 42.95], [-9.36, -0.03, 42.04], [-6.26, 3.34, 41.93], [-11.11, -1.52, 41.1], [-8.39, 2.0, 40.67], [-0.48, -0.22, 40.71], [-4.13, 3.19, 40.25], [-3.97, 0.6, 39.65], [-6.19, 2.07, 39.36], [-10.84, -2.49, 38.55], [-8.05, 0.82, 38.29], [-5.22, 4.13, 38.0], [-9.92, -0.42, 37.23], [-5.69, 1.06, 36.9], [-3.02, 4.41, 36.3], [-1.21, -0.36, 35.84], [-2.66, 1.8, 35.84], [-4.95, 3.12, 35.38], [-3.27, -1.71, 34.78], [-6.8, 1.7, 34.44], [-3.89, 5.06, 33.71], [-8.63, 0.4, 33.41], [-4.55, 1.76, 33.09], [-10.51, -0.9, 32.42], [-7.56, 2.51, 31.95], [-3.42, 3.66, 31.49], [-3.15, 1.17, 31.01], [-1.65, -1.01, 31.06], [-5.36, 2.41, 30.47], [-11.54, -0.3, 29.99], [-7.41, 1.15, 29.67]], "largest_force_eV_per_A": 0.028}, "notes_on_the_results": {"warnings": ["The Fermi level has reached r²SCAN's own valence band, whose carriers hold it back, so the barriers are less sure. The edges are read just behind the relaxed atoms.", "A negative barrier's size isn't reliable, since the edges were corrected after the charge had settled, and the k-mesh misses the band's extremum. It means that there is little or no barrier, and that the other is about the gap.", "The joined cell has rearranged, moving an atom of Ge in GeTe by 1.5 Å, and another search could end elsewhere.", "The crystals have begun to react or mix, and the values include that. These atoms have lost at least half of their shortest bonds to their own crystal, and are bonded to the other: 1 Ge of GeTe (from Te to Cu).", "The comparison with measurements had no search of the whole zone, and took every spin–orbit shift from r²SCAN, so it doesn't test how the edges of GeTe are found here.", "Another pair of endings ties with the first, in this ranking or in the potential's alone, so its values could have come first."], "why_null": "Values of work_of_separation_J_per_m2, interface_dipole_eV and other_endings that aren't known to be sound are left out."}, "run_times": ["structure search with the learned potential PET-MAD and D3 (132 atoms): 392 s on 16 vCPUs (AMD EPYC).", "r²SCAN+rVV10 potentials and edges of a bulk crystal in our DFT code (2 atoms): 11 s on 16 vCPUs (AMD EPYC).", "HSE06 band edges of a bulk crystal in our DFT code (2 atoms): 11 s on 16 vCPUs (AMD EPYC).", "r²SCAN+rVV10 relaxation of a slab in our DFT code, 7 runs (66 to 132 atoms): 83 to 731 s each on 16 vCPUs (Intel Xeon).", "r²SCAN+rVV10 single point of a slab in our DFT code, 3 runs (132 atoms): 263 to 374 s each on 60 vCPUs (AMD EPYC, Intel Xeon).", "r²SCAN+rVV10 single point of a slab in our DFT code, 4 runs (66 atoms): 151 to 366 s each on 16 vCPUs (Intel Xeon).", "HSE06 band edges of GeTe, at listed points and over the zone, in our DFT code (2 atoms): 11 s on 16 vCPUs (AMD EPYC).", "HSE06 band edges of GeTe over the zone, without and with spin–orbit coupling, each started from r²SCAN, in our DFT code (2 atoms): 110 s on 16 vCPUs (Intel Xeon)."]}